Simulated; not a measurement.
{"formula": "RaMgPH", "space_group": "P3m1", "property": "orbital make-up of the electronic states", "method": {"name": "r²SCAN, with Löwdin's projections of the states", "program": "our DFT code", "known_error": "In our tests on 61 crystals, our DFT code and VASP agreed within 0.05 eV on a centre and 1 point on a share nine times in ten, but another choice of orbitals often changes a share by 10 to 60% of itself, and typically moves a centre by 0.1 eV, or by 0.3 for an early metal's d and 0.7 for a metal's p."}, "notes": ["Our DFT code projects the states on free atoms' orbitals, made orthogonal by Löwdin's method, and our own script averages over energy, so counts and shares are approximate.", "A shell's centre is the mean energy of the middle 80% of its filled states, over all its element's atoms, and its marks are the means around their 10% and 90% points. Its count includes its share of the bonds, so a formally empty shell has one too.", "Energies are from the valence-band top, and states are counted down to −12 eV, or −17 for P 3p. A shell may have gaps between its marks, so its centre is a mean and needn't be a level. Weight in a distant band can pull a mark far out, and the centre too.", "The shares of the highest filled and the lowest empty state are means over any states that are degenerate with them. Those within 0.3 eV can differ, since a flatter band nearby can outweigh that state.", "The rest of the states lies in shells that aren't named, such as most elements' outer s, or in no orbital, as between the atoms. Most metals' empty p shells aren't projected on, so their neighbours' counts and shares take in part of that weight.", "The empty d shell of Ra is projected on for the shares, and not for the counts.", "The d shell of Ra is wide enough to take in part of the neighbours' states, so its weight in the filled states can be too high.", "The values leave out spin–orbit coupling.", "The remaining notes are on the crystal's structure and ground state.", "Nearly all the compounds of Ra from which the hull is built are copies of like elements' compounds, so a missing competing phase is likelier than usual.", "The gap in r²SCAN is typically 20 to 30% too narrow, by our tests."], "values": {"filled_shells": {"P 3p": {"electrons_per_atom": 5.0, "centre_eV": -0.86, "lower_mark_eV": -2.4, "upper_mark_eV": -0.3}, "H 1s": {"electrons_per_atom": 1.7, "centre_eV": -2.69, "lower_mark_eV": -5.5, "upper_mark_eV": -0.9}}, "shares_within_0.3_eV_of_the_valence_band_top_percent": {"P 3p": 77, "Ra 6d": 10, "H 1s": 7, "the rest": 6}, "shares_within_0.3_eV_of_the_conduction_band_bottom_percent": {"Ra 6d": 63, "P 3p": 7, "H 1s": 2, "the rest": 28}, "shares_of_the_highest_filled_state_percent": {"P 3p": 62, "H 1s": 28, "Ra 6d": 1, "the rest": 10}, "shares_of_the_lowest_empty_state_percent": {"Ra 6d": 58, "P 3p": 4, "H 1s": 1, "the rest": 37}}, "structure": {"cell": {"a": 4.468, "c": 5.3}, "sites": [["Ra", "1a", 0, 0, 0], ["Mg", "1b", "1/3", "2/3", 0.471], ["P", "1c", "2/3", "1/3", 0.5482], ["H", "1b", "1/3", "2/3", 0.112]], "relaxed_in": "r²SCAN", "starting_structure": "a guess, made by putting other elements into another crystal's structure, with its cell estimated from like compounds, by learned potentials and a fit to DFT's volumes"}, "ground_state": {"method": "r²SCAN", "program": "our DFT code", "energy_above_hull_meV_per_atom": 0, "magnetic_order": "none"}, "run_times": {"this_property": ["Our DFT code, r²SCAN single point with density of states, 2 runs (4 atoms, 245 k-points, 2,156-point k-mesh for the density of states): 26 s each on 4 vCPUs (Intel Xeon).", "Of these, the runs added for the analysis of the shells (methods run: r²SCAN) used 1.7 vCPU-minutes.", "Of these, the runs added for the analysis of the band edges (methods run: r²SCAN) used 1.7 vCPU-minutes.", "A calculation may also rest on runs that weren't added for it."]}}